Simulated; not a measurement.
{"series": "Single impacts of Ar at 25 eV on Si₀.₅Ge₀.₅(100), along the normal, aimed at point 2 of an evenly scattered sequence", "what_changes": "the surface's ending or coverage, and with it the atoms at the aim", "about": "These values are gathered from the members' own records, and the series may have further members that aren't given here. A pair of members is compared in the methods that have both. The methods disagree on it if two put it in opposite orders, each by more than any stated margin, and it's otherwise too close to tell if one is within that margin. Signs are counted likewise. A percentage is null where the mean size is within the margin. Agreement between methods doesn't show that they're right.", "quantities": [{"quantity": "the share of its energy that the projectile takes away, in %", "methods_and_checks": ["Each value is from one trajectory of a neutral atom into a slab at rest, by Born–Oppenheimer dynamics in VASP in the functional that is named. It hasn't been checked against measurements. The periodic cells are small, which can change what leaves and the damage. Such cells were tested against much larger ones with Ar, on a learned potential. Where either cell lost an atom off its top, both lost as many in about 70%. The counts of broken bonds differed by 28% of their mean. Bonds are judged by distance."], "members": [{"member": "Si₀.₅Ge₀.₅(100)-(2×1), with one Cl on each dimer atom", "note": "In r²SCAN: The Ar is reflected, and keeps 3.44 eV (13.8% of its energy). Nothing else leaves within 586 fs. No bond is left broken or new. Its own record lists a doubt.", "r²SCAN": 13.8}, {"member": "bare Si₀.₅Ge₀.₅(100), with buckled dimers (p(2×2))", "note": "In r²SCAN: The Ar is reflected, and keeps 1.84 eV (7.3% of its energy). Knocked out through the back: Ge. The impact reaches the slab's back, so the slab wasn't relaxed. Its own record lists a doubt.", "r²SCAN": 7.3}]}, {"quantity": "the projectile's greatest depth beneath the top layer of Si and Ge atoms, in Å", "methods_and_checks": ["Each value is from one trajectory of a neutral atom into a slab at rest, by Born–Oppenheimer dynamics in VASP in the functional that is named. It hasn't been checked against measurements. That layer's height is the one above which the slab at rest has about one such atom per 30 Å²."], "members": [{"member": "Si₀.₅Ge₀.₅(100)-(2×1), with one Cl on each dimer atom", "note": "Its highest Si, which is bonded to 3 Ge and 1 Cl, lies 0.0 Å above that layer, and its highest atom of any kind 2.1 Å. Its own record lists a doubt.", "r²SCAN": 2.19}, {"member": "bare Si₀.₅Ge₀.₅(100), with buckled dimers (p(2×2))", "note": "Its highest Ge, which is bonded to 2 Ge and 1 Si, lies 0.9 Å above that layer, and its highest atom of any kind 0.9 Å. Its own record lists a doubt."}]}, {"quantity": "the greatest kinetic energy of any of the slab's atoms, in eV", "methods_and_checks": ["Each value is from one trajectory of a neutral atom into a slab at rest, by Born–Oppenheimer dynamics in VASP in the functional that is named. It hasn't been checked against measurements."], "members": [{"member": "Si₀.₅Ge₀.₅(100)-(2×1), with one Cl on each dimer atom", "note": "Its own record lists a doubt.", "r²SCAN": 3.88}, {"member": "bare Si₀.₅Ge₀.₅(100), with buckled dimers (p(2×2))", "note": "Its own record lists a doubt.", "r²SCAN": 10.62}]}, {"quantity": "the potential energy at the step with the greatest force on the projectile, in eV", "methods_and_checks": ["Single points in VASP on structures from one r²SCAN trajectory for each member, counted from the slab at rest and the projectile far away. All the methods share those structures, and what an impact leaves is partly chance, so their agreement doesn't make a jump between members a trend. No such energy has been checked against a measurement."], "members": [{"member": "Si₀.₅Ge₀.₅(100)-(2×1), with one Cl on each dimer atom", "note": "Its own record lists a doubt.", "r²SCAN": 6.2, "r²SCAN+rVV10": 6.08, "PBEsol": 5.57, "RPBE": 6.45}, {"member": "bare Si₀.₅Ge₀.₅(100), with buckled dimers (p(2×2))", "note": "Its own record lists a doubt.", "r²SCAN": 17.54, "r²SCAN+rVV10": 17.31, "PBEsol": 16.3, "RPBE": 18.09, "HSE06": 17.7}], "agreement": {"margin": 0.2, "all methods": {"on_each_member's_sign": {"agree": 2, "disagree": 0}, "on_each_pair's_order": {"agree": 1, "disagree": 0}}, "r²SCAN+rVV10 against r²SCAN": {"on_each_member's_sign": {"agree": 2, "disagree": 0}, "on_each_pair's_order": {"agree": 1, "disagree": 0}, "mean_difference": -0.175, "mean_absolute_difference_as_percent_of_the_mean_size": 1.5, "mean_absolute_difference_in_changes_between_members_as_percent_of_their_mean_size": 1.0}, "PBEsol against r²SCAN": {"on_each_member's_sign": {"agree": 2, "disagree": 0}, "on_each_pair's_order": {"agree": 1, "disagree": 0}, "mean_difference": -0.935, "mean_absolute_difference_as_percent_of_the_mean_size": 7.9, "mean_absolute_difference_in_changes_between_members_as_percent_of_their_mean_size": 5.4}, "RPBE against r²SCAN": {"on_each_member's_sign": {"agree": 2, "disagree": 0}, "on_each_pair's_order": {"agree": 1, "disagree": 0}, "mean_difference": 0.4, "mean_absolute_difference_as_percent_of_the_mean_size": 3.4, "mean_absolute_difference_in_changes_between_members_as_percent_of_their_mean_size": 2.6}}}]}